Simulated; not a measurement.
{"series": "Single impacts of Ar at 25 eV on bare monoclinic HfO₂(-111), aimed at point 1 of an evenly scattered sequence", "what_changes": "the angle from the normal", "about": "These values are gathered from the members' own records, and the series may have further members that aren't given here. A pair of members is compared in the methods that have both. The methods disagree on it if two put it in opposite orders, each by more than any stated margin, and it's otherwise too close to tell if one is within that margin. Signs are counted likewise. A percentage is null where the mean size is within the margin. Agreement between methods doesn't show that they're right.", "quantities": [{"quantity": "the share of its energy that the projectile takes away, in %", "methods_and_checks": ["Each value is from one trajectory of a neutral atom into a slab at rest, by Born–Oppenheimer dynamics in VASP in the functional that is named. It hasn't been checked against measurements. The periodic cells are small, which can change what leaves and the damage. Such cells were tested against much larger ones with Ar, on a learned potential. Where either cell lost an atom off its top, both lost as many in about 70%. The counts of broken bonds differed by 28% of their mean. Bonds are judged by distance."], "members": [{"member": "0°", "note": "In r²SCAN: The Ar is reflected, and keeps 3.43 eV (13.7% of its energy). Nothing else leaves within 272 fs. Once relaxed, atoms of the slab that have moved by over 1 Å: 2 O (the deepest began 1.2 Å beneath the host's top). The furthest move is 1.46 Å. Bonds between its remaining atoms that are broken: 2 Hf–O. New ones: 1 Hf–O (2.41 Å).", "r²SCAN": 13.7}, {"member": "30°", "note": "In r²SCAN: The Ar is reflected, and keeps 12.18 eV (48.7% of its energy). Nothing else leaves within 154 fs. No bond is left broken or new.", "r²SCAN": 48.7}, {"member": "55°", "note": "In r²SCAN: The Ar is reflected, and keeps 6.46 eV (25.8% of its energy). Nothing else leaves within 235 fs. Once relaxed, atoms of the slab that have moved by over 1 Å: 2 O (the deepest began 0.6 Å beneath the host's top), of which 1 took a like atom's place. The furthest move is 2.78 Å. Bonds between its remaining atoms that are broken: 2 Hf–O. New ones: 3 Hf–O (2.08 to 2.34 Å).", "r²SCAN": 25.8}]}, {"quantity": "the projectile's greatest depth beneath the host's highest atom, in Å", "methods_and_checks": ["Each value is from one trajectory of a neutral atom into a slab at rest, by Born–Oppenheimer dynamics in VASP in the functional that is named. It hasn't been checked against measurements."], "members": [{"member": "0°", "r²SCAN": 0.56}, {"member": "30°", "r²SCAN": -0.23}, {"member": "55°", "r²SCAN": -0.47}]}, {"quantity": "the greatest kinetic energy of any of the slab's atoms, in eV", "methods_and_checks": ["Each value is from one trajectory of a neutral atom into a slab at rest, by Born–Oppenheimer dynamics in VASP in the functional that is named. It hasn't been checked against measurements."], "members": [{"member": "0°", "r²SCAN": 7.31}, {"member": "30°", "r²SCAN": 8.99}, {"member": "55°", "r²SCAN": 7.86}]}, {"quantity": "the potential energy at the step with the greatest force on the projectile, in eV", "methods_and_checks": ["Single points in VASP on structures from one r²SCAN trajectory for each member, counted from the slab at rest and the projectile far away. All the methods share those structures, and what an impact leaves is partly chance, so their agreement doesn't make a jump between members a trend. No such energy has been checked against a measurement."], "members": [{"member": "0°", "r²SCAN": 13.07, "r²SCAN+rVV10": 12.83, "PBEsol": 12.22, "RPBE": 13.9}, {"member": "30°", "r²SCAN": 19.02, "r²SCAN+rVV10": 18.82, "PBEsol": 18.26, "RPBE": 19.84}, {"member": "55°", "r²SCAN": 9.66, "r²SCAN+rVV10": 9.45, "PBEsol": 9.02, "RPBE": 10.52}], "agreement": {"margin": 0.2, "all methods": {"on_each_member's_sign": {"agree": 3, "disagree": 0}, "on_each_pair's_order": {"agree": 3, "disagree": 0}}, "r²SCAN+rVV10 against r²SCAN": {"on_each_member's_sign": {"agree": 3, "disagree": 0}, "on_each_pair's_order": {"agree": 3, "disagree": 0}, "mean_difference": -0.217, "mean_absolute_difference_as_percent_of_the_mean_size": 1.6, "mean_absolute_difference_in_changes_between_members_as_percent_of_their_mean_size": 0.4}, "PBEsol against r²SCAN": {"on_each_member's_sign": {"agree": 3, "disagree": 0}, "on_each_pair's_order": {"agree": 3, "disagree": 0}, "mean_difference": -0.75, "mean_absolute_difference_as_percent_of_the_mean_size": 5.4, "mean_absolute_difference_in_changes_between_members_as_percent_of_their_mean_size": 2.2}, "RPBE against r²SCAN": {"on_each_member's_sign": {"agree": 3, "disagree": 0}, "on_each_pair's_order": {"agree": 3, "disagree": 0}, "mean_difference": 0.837, "mean_absolute_difference_as_percent_of_the_mean_size": 6.0, "mean_absolute_difference_in_changes_between_members_as_percent_of_their_mean_size": 0.4}}}, {"quantity": "the lasting energy of the relaxed slab and of all that left it, in eV", "methods_and_checks": ["Single points in VASP on structures from one r²SCAN trajectory for each member, counted from the slab at rest and the projectile far away. All the methods share those structures, and what an impact leaves is partly chance, so their agreement doesn't make a jump between members a trend. No such energy has been checked against a measurement. The periodic cells are small, which can change what leaves and the damage. Such cells were tested against much larger ones with Ar, on a learned potential. Where either cell lost an atom off its top, both lost as many in about 70%. The counts of broken bonds differed by 28% of their mean. Bonds are judged by distance."], "members": [{"member": "0°", "r²SCAN": 1.04, "r²SCAN+rVV10": 0.96, "PBEsol": 0.95, "RPBE": 1.14}, {"member": "30°", "note": "No bond is left broken or new."}, {"member": "55°", "r²SCAN": 1.41, "r²SCAN+rVV10": 1.42, "PBEsol": 1.24, "RPBE": 1.18}], "agreement": {"margin": 0.3, "all methods": {"on_each_member's_sign": {"agree": 2, "disagree": 0}, "on_each_pair's_order": {"agree": 0, "disagree": 0, "too_close_to_tell": 1}}, "r²SCAN+rVV10 against r²SCAN": {"on_each_member's_sign": {"agree": 2, "disagree": 0}, "on_each_pair's_order": {"agree": 1, "disagree": 0}, "mean_difference": -0.035, "mean_absolute_difference_as_percent_of_the_mean_size": 3.7, "mean_absolute_difference_in_changes_between_members_as_percent_of_their_mean_size": 24.3}, "PBEsol against r²SCAN": {"on_each_member's_sign": {"agree": 2, "disagree": 0}, "on_each_pair's_order": {"agree": 0, "disagree": 0, "too_close_to_tell": 1}, "mean_difference": -0.13, "mean_absolute_difference_as_percent_of_the_mean_size": 10.6, "mean_absolute_difference_in_changes_between_members_as_percent_of_their_mean_size": 21.6}, "RPBE against r²SCAN": {"on_each_member's_sign": {"agree": 2, "disagree": 0}, "on_each_pair's_order": {"agree": 0, "disagree": 0, "too_close_to_tell": 1}, "mean_difference": -0.065, "mean_absolute_difference_as_percent_of_the_mean_size": 13.5, "mean_absolute_difference_in_changes_between_members_as_percent_of_their_mean_size": 89.2}}}]}